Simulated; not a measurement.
{"subject": "Segregation of Si to the Σ5 (001) twist boundary of Mo (bcc)", "series": ["Guests at the Σ5 (001) twist boundary of Mo (bcc), in which the guest changes", "Si at the grain boundaries of Mo (bcc), in which the boundary changes", "Si at the Σ5 (001) twist boundary of bcc metals, in which the host changes"], "method": "Plane-wave PAW r²SCAN, at a cutoff of 450 eV, with no spin–orbit coupling, zero-point energy or entropy. The periodic cell has 164 sites and one guest for every 0.99 nm² of the boundary, 10.0 Å from its images. Its size is fixed, and its second boundary, whose atoms are held, is 13.1 Å away. The learned potential PET-MAD proposed forms at the boundary from 76 starts. r²SCAN relaxed 8 of those forms, mostly the likeliest to be lowest. The perfect crystal, in a cell of 128 sites, was searched likewise. The starts had the guest both on sites and in holes, and an atom that it replaces goes to the perfect crystal. The boundary has more symmetry than the whole cell, so some of the forms that were relaxed may be near copies. Only the lowest of any that match is listed. A guest beside a vacancy wasn't tried, and a large one may lie lower there. Relaxations ran to 0.015 eV/Å, looser than the program's default, on 4 k-points with a Gaussian smearing of 0.25 eV. Each energy is a single point on 22 k-points, at a smearing of 0.15 eV, with a search for lower electronic states, extrapolated to no smearing. In those the program solves a few k-points and interpolates to the rest, which isn't its default, and the search's trials take a coarser mesh. The other cells' meshes are about as dense. The other methods are such single points on r²SCAN's lowest structures, scaled to their own volume of Mo: PBEsol (300 eV, lengths × 0.9932) and RPBE (300 eV, lengths × 1.008). Neighbours are an element's atoms up to 1.25 times as far as its nearest. A segregation energy is a form's energy less that of the guest's lowest form in the perfect crystal, so a negative one means that the boundary binds it. Whether the guest would dissolve or precipitate isn't tested.", "known_errors": "In our tests on 14 cases in metals, twice the area moved the lowest segregation energy by 0.04 eV on average (6% of the mean size, and at most 0.20 eV), and the change in the work of separation by 0.05 eV on average (5% of the mean size, and at most 0.39 eV). Harder searches on other potentials found a form over 0.05 eV lower, in the bulk or at the boundary, in none of 40 random cases, and on the faces in 1 of 40.", "lab_check": "This sort missed its lab check, of segregation energies in metals. Differences between guests' enthalpies in one metal were off by 0.43 eV, or 139% of their measured size. The median of three of our higher-energy boundaries stood for a polycrystal. Ours is the lowest site's energy at 0 K, while a measurement is made hot, and averages over many sites.", "clean_boundary": {"method": "r²SCAN", "crystal": "bcc", "sigma": 5, "disorientation_deg": 36.87, "energy_J_m2": 2.285, "excess_volume_A": 0.18, "work_of_separation_J_m2": 4.71, "roomiest_hole_radius_A": 2.09, "roomiest_hole_radius_in_the_bulk_A": 1.76, "repeat_in_coincidence_cells": 1, "found_by": "A search of 1,030 trials on interatomic potentials, ranked by the learned PET-MAD, varied the grains' slide, the boundary's number of atoms and its repeat, at the crystal's composition. r²SCAN relaxed the lowest candidates, and this is the lowest of those that ended soundly, or the simplest that ties with it. Another form lies within 3% of its energy."}, "in_the_perfect_crystal": [{"form": "in place of Mo", "r²SCAN": {"site_without_the_guest": {"neighbours": "14 Mo at a mean 2.91 Å", "Voronoi_volume_A3": 15.6}, "guest_to_neighbours_A": {"Mo": [2.74, 2.74, 2.74, 2.74, 2.74, 2.74, 2.74, 2.74, 3.11, 3.11, 3.11, 3.11, 3.11, 3.11]}, "guest_Voronoi_volume_A3": 15.6, "largest_move_of_the_host_A": 0.04, "guest_Bader_charge_e": -0.56}}], "at_the_boundary": [{"form": "in place of Mo, 0.4 Å from the plane", "r²SCAN": {"site_without_the_guest": {"neighbours": "10 Mo at a mean 2.78 Å", "Voronoi_volume_A3": 15.8}, "guest_to_neighbours_A": {"Mo": [2.53, 2.55, 2.58, 2.6, 2.63, 2.71, 2.73, 2.8, 2.81, 2.87]}, "guest_Voronoi_volume_A3": 14.8, "largest_move_of_the_host_A": 0.23, "guest_Bader_charge_e": -0.6, "segregation_energy_eV": -0.97}}, {"form": "in place of Mo, 1.9 Å from the plane", "r²SCAN": {"site_without_the_guest": {"neighbours": "11 Mo at a mean 2.83 Å", "Voronoi_volume_A3": 15.9}, "guest_to_neighbours_A": {"Mo": [2.5, 2.53, 2.56, 2.67, 2.7, 2.76, 2.78, 2.79, 2.93, 2.93, 2.99]}, "guest_Voronoi_volume_A3": 14.6, "largest_move_of_the_host_A": 0.76, "guest_Bader_charge_e": -0.59, "segregation_energy_eV": -0.64}}, {"form": "in place of Mo, 1.9 Å from the plane", "r²SCAN": {"site_without_the_guest": {"neighbours": "11 Mo at a mean 2.83 Å", "Voronoi_volume_A3": 15.9}, "guest_to_neighbours_A": {"Mo": [2.51, 2.56, 2.6, 2.72, 2.74, 2.78, 2.79, 2.96, 2.96, 3.0, 3.01, 3.06]}, "guest_Voronoi_volume_A3": 15.4, "largest_move_of_the_host_A": 0.44, "guest_Bader_charge_e": -0.57, "segregation_energy_eV": -0.6}}, {"form": "in place of Mo, 1.9 Å from the plane (the tightest site)", "r²SCAN": {"site_without_the_guest": {"neighbours": "13 Mo at a mean 2.87 Å", "Voronoi_volume_A3": 15.3}, "guest_to_neighbours_A": {"Mo": [2.62, 2.62, 2.63, 2.64, 2.67, 2.67, 2.68, 2.68, 2.89, 3.0, 3.01]}, "guest_Voronoi_volume_A3": 14.7, "largest_move_of_the_host_A": 0.36, "guest_Bader_charge_e": -0.62, "segregation_energy_eV": -0.56}}, {"form": "in place of Mo, 1.2 Å from the plane", "r²SCAN": {"site_without_the_guest": {"neighbours": "9 Mo at a mean 2.83 Å", "Voronoi_volume_A3": 17.0}, "guest_off_that_site_A": 0.85, "guest_to_neighbours_A": {"Mo": [2.61, 2.63, 2.64, 2.65, 2.65, 2.68, 2.76, 2.82, 2.96, 3.15]}, "guest_Voronoi_volume_A3": 16.0, "largest_move_of_the_host_A": 0.35, "guest_Bader_charge_e": -0.52, "segregation_energy_eV": -0.31}}, {"form": "in place of Mo, on the plane (the roomiest site)", "r²SCAN": {"site_without_the_guest": {"neighbours": "12 Mo at a mean 2.93 Å", "Voronoi_volume_A3": 17.3}, "guest_off_that_site_A": 0.49, "guest_to_neighbours_A": {"Mo": [2.63, 2.65, 2.66, 2.66, 2.72, 2.83, 2.93, 2.95, 3.06, 3.07, 3.11, 3.15]}, "guest_Voronoi_volume_A3": 16.4, "largest_move_of_the_host_A": 0.22, "guest_Bader_charge_e": -0.53, "segregation_energy_eV": -0.05}}], "lowest_form": {"segregation_energy_eV": {"r²SCAN": -0.97, "PBEsol": -0.8, "RPBE": -0.87}, "agreement": "The methods agree on the sign. In r²SCAN, PBEsol and RPBE the boundary binds the guest. They span 0.17 eV, or 18% of the largest."}, "cohesion": {"method": "The cell is parted at the weakest cut that was found for the clean boundary (others may be as weak) by 13 Å of vacuum, with a dipole correction, and relaxed. The change in the work of separation is the guest's energy on the faces less that in its lowest form at the boundary (Rice and Wang's measure), so a positive one strengthens it and a negative one embrittles it. This is ideal brittle parting, with no plasticity, and it matters only as far as the guest gathers there. r²SCAN relaxed 4 of the potential's forms on the faces.", "lab_check": "This sort passed its lab check, of the sign of a guest's effect on cohesion in metals. Most of those measurements are loose, and the size of the change is unchecked.", "doubts": ["Some of these results are doubtful; see the notes after them."], "with_the_guest_in_its_lowest_form_on_or_just_under_either_face": {"form": "in place of Mo, 0.2 Å beneath the outermost plane of a face", "r²SCAN": {"site_without_the_guest": {"neighbours": "5 Mo at a mean 2.61 Å"}, "guest_to_neighbours_A": {"Mo": [2.53, 2.53, 2.53, 2.53, 2.65]}, "largest_move_of_the_host_A": 0.49, "guest_Bader_charge_e": -0.62, "change_in_work_function_eV": 0.39, "segregation_energy_eV": -1.87}, "change_in_work_of_separation_eV_per_guest": {"r²SCAN": -0.9, "PBEsol": -0.94, "RPBE": -0.83}, "at_this_coverage": {"r²SCAN": {"J_m2": -0.15, "percent_of_the_clean_work": -3.1}}, "agreement": "The methods agree on the sign. In r²SCAN, PBEsol and RPBE it lowers the work of separation of the boundary. They span 0.11 eV, or 12% of the largest."}, "with_the_guest_left_where_that_cut_finds_it": {"form": "in place of Mo, 1.6 Å beneath the outermost plane of a face, though open to the vacuum", "r²SCAN": {"site_without_the_guest": {"neighbours": "5 Mo at a mean 2.67 Å"}, "guest_to_neighbours_A": {"Mo": [2.59, 2.59, 2.59, 2.59, 2.84, 3.22, 3.22, 3.22, 3.22]}, "largest_move_of_the_host_A": 0.49, "guest_Bader_charge_e": -0.67, "change_in_work_function_eV": 0.0, "segregation_energy_eV": -1.32}, "change_in_work_of_separation_eV_per_guest": {"r²SCAN": -0.35, "PBEsol": -0.38, "RPBE": -0.31}, "at_this_coverage": {"r²SCAN": {"J_m2": -0.06, "percent_of_the_clean_work": -1.2}}, "agreement": "The methods agree on the sign. In r²SCAN, PBEsol and RPBE it lowers the work of this parting, which isn't the easiest. They span 0.07 eV, or 18% of the largest."}, "notes_on_the_results": {"doubts": ["The host's moves on the faces count from a stored cell, which moves by up to 0.5 Å with no guest."]}}, "structure": {"about": "The lowest form at the boundary, relaxed in r²SCAN, in Å, from the guest outwards. The boundary is normal to z.", "cell": [[9.964, 0.0, 0.0], [0.0, 9.964, 0.0], [-1.984, 1.984, 26.197]], "atoms": "Si 0.00 0.00 0.00; Mo 1.01 -1.98 -1.21; Mo 0.39 0.62 2.44; Mo -1.81 1.59 0.91; Mo -2.21 -0.71 -1.17; Mo 1.89 1.11 -1.45; Mo 2.62 -0.37 0.61; Mo -0.96 2.15 -1.39; Mo 1.01 2.55 0.58; Mo -1.13 -2.57 0.17; Mo -0.11 0.07 -2.87; Mo -2.53 -0.53 2.31; Mo 1.25 -2.31 2.29; Mo 2.87 -0.90 -2.90; Mo -1.10 -2.85 -2.87; Mo -0.63 -1.42 3.91; Mo 0.91 3.11 -2.90; Mo -0.63 3.55 2.44; Mo -3.10 1.09 -2.88; Mo 3.31 1.49 2.45; Mo 3.82 2.34 0.12; Mo -4.40 0.51 0.90; Mo -1.66 1.56 3.93; Mo -1.68 -3.51 2.44; Mo 0.62 -4.47 0.91; Mo 2.36 -0.44 3.94; Mo 3.12 -3.34 0.89; Mo -4.01 -2.34 0.53; Mo 1.34 2.57 3.92; Mo 0.89 -1.90 -4.42; Mo -2.11 -0.89 -4.42; Mo 4.77 0.01 -1.40; Mo 1.88 1.10 -4.49; Mo -3.90 2.91 -1.18; Mo -1.10 2.10 -4.46; Mo 3.98 -2.82 -1.39; Mo -2.24 4.55 0.59; Mo -0.22 -4.93 -1.39; Mo -3.07 -3.86 -1.39; Mo -3.73 2.69 2.25; Mo 2.69 4.24 -1.19; Mo 4.33 -1.41 2.43; Mo 1.88 -3.88 -2.87; Mo 3.89 2.14 -2.87; Mo -4.07 -1.90 -2.87; Mo -2.12 4.09 -2.88; Mo 0.37 0.58 5.51; Mo 2.51 4.42 2.25; Mo -3.63 -2.39 3.93; Mo 0.40 -4.41 3.93; Mo -0.11 0.10 -6.01; Mo -4.58 0.58 3.93; Mo -2.61 -0.42 5.49; Mo 1.36 -2.41 5.48; Mo 3.32 -3.41 3.92; Mo -2.62 4.54 3.93; Mo 3.87 -2.89 -4.46; Mo -0.63 3.56 5.52; Mo 4.86 0.10 -4.46; Mo -0.12 -4.88 -4.46; Mo 3.35 1.57 5.52; Mo -3.10 -3.88 -4.46; Mo 2.88 4.10 -4.42; Mo -1.62 -3.42 5.52; Mo -4.56 -4.31 2.45; Mo 2.87 -0.89 -6.03; Mo -4.09 3.08 -4.41; Mo -1.11 -2.89 -6.02; Mo 0.88 3.09 -6.03; Mo -3.11 1.10 -6.01; Mo 4.35 3.56 3.93; Mo 4.92 4.81 0.12; Mo -3.63 2.57 5.47; Mo 4.35 -1.42 5.52; Mo -0.62 -1.42 7.07; Mo 1.88 -3.88 -6.01; Mo -1.62 1.58 7.07; Mo 3.87 2.10 -6.01; Mo 2.37 -0.42 7.08; Mo 4.86 -4.92 -2.85; Mo 2.37 4.56 5.47; Mo -4.10 -1.90 -6.02; Mo -2.11 4.09 -6.02; Mo 1.37 2.57 7.07; Mo 0.88 -1.89 -7.57; Mo -2.10 -0.90 -7.58; Mo 1.87 1.10 -7.63; Mo -1.12 2.09 -7.58; Mo -3.62 -2.41 7.08; Mo 0.37 -4.41 7.08; Mo -4.61 -4.40 5.51; Mo -4.61 0.58 7.08; Mo 3.36 -3.41 7.06; Mo 0.37 0.58 8.64; Mo -2.61 4.56 7.08; Mo 3.86 -2.89 -7.58; Mo -2.61 -0.41 8.64; Mo 4.36 3.57 7.07; Mo 4.87 0.09 -7.62; Mo 1.37 -2.41 8.62; Mo -0.12 -4.89 -7.62; Mo 2.88 4.08 -7.58; Mo -3.11 -3.88 -7.62; Mo -4.10 3.09 -7.57; Mo 4.87 -4.89 -6.01; Mo -0.10 0.09 -9.15; Mo -0.61 3.57 8.68; Mo 3.35 1.58 8.68; Mo -1.63 -3.41 8.68; Mo 2.87 -0.86 -9.17; Mo -1.12 -2.93 -9.17; Mo -3.61 2.57 8.62; Mo 0.88 3.08 -9.16; Mo -3.13 1.09 -9.15; Mo 2.37 4.57 8.63; Mo 1.85 -3.89 -9.15; Mo 3.86 2.05 -9.17; Mo -4.11 -1.90 -9.16; Mo -2.11 4.12 -9.17; Mo -0.62 -1.43 10.21; Mo -5.59 -1.42 8.68; Mo -1.62 1.60 10.21; Mo 2.41 -0.41 10.23; Mo 1.37 2.57 10.21; Mo 0.87 -1.90 -10.62; Mo -2.01 -0.84 -10.65; Mo -1.23 2.02 -10.65; Mo 1.72 1.24 -10.84; Mo -3.61 -2.41 10.22; Mo -4.64 0.57 10.22; Mo -4.61 5.56 8.64; Mo 3.36 -3.39 10.20; Mo 4.88 -4.89 -9.15; Mo -2.57 4.57 10.23; Mo 0.34 5.56 10.23; Mo 3.76 -2.96 -10.65; Mo 0.32 0.48 11.70; Mo -4.11 3.08 -10.62; Mo 2.97 4.14 -10.65; Mo -3.27 -3.74 -10.84; Mo 5.01 -0.06 -10.84; Mo 0.03 -5.04 -10.84; Mo -2.54 -0.31 11.70; Mo 1.38 -2.41 11.68; Mo -5.60 3.55 10.21; Mo -0.46 3.42 11.90; Mo 3.22 1.73 11.90; Mo -1.76 -3.25 11.90; Mo -3.61 2.57 11.68; Mo 2.80 -0.66 -12.18; Mo -0.05 -0.33 -12.57; Mo -1.06 -3.15 -12.18; Mo 2.44 4.67 11.70; Mo 3.92 1.84 -12.18; Mo -3.19 1.51 -12.57; Mo 1.79 -3.47 -12.57; Mo -5.45 -1.56 11.90; Mo -0.38 2.52 -12.96; Mo -2.86 -1.34 -12.96; Mo -2.18 -5.64 -12.18; Mo 2.12 3.64 -12.96; Mo -4.67 5.46 11.70; Mo 4.60 -2.46 -12.96; Mo 4.93 -5.31 -12.57"}, "run_times": ["relaxations with the learned potential PET-MAD, which propose the guest's sites, 3 runs (128 to 164 atoms): 60 to 440 s each on 16 vCPUs (AMD EPYC, Intel Xeon).", "r²SCAN relaxation, 4 runs (128 to 129 atoms): 150 to 218 s each on 8 vCPUs (AMD EPYC).", "r²SCAN single point, with a search for lower electronic states, in the DFT code, 9 runs (128 to 164 atoms): 340 to 2,125 s each on 16 vCPUs (AMD EPYC).", "r²SCAN single point, with a search for lower electronic states, in the DFT code, 2 runs (128 to 164 atoms): 38 to 82 s each on one H200.", "PBEsol stresses of the perfect crystal, for its lattice, in the DFT code (1 atoms): 5 s on 16 vCPUs (AMD EPYC).", "PBEsol single point, with a search for lower electronic states, in the DFT code, 4 runs (128 to 164 atoms): 25 to 29 s each on one H200.", "PBEsol single point, with a search for lower electronic states, in the DFT code, 3 runs (128 to 164 atoms): 144 to 1,206 s each on 16 vCPUs (AMD EPYC, Intel Xeon).", "RPBE stresses of the perfect crystal, for its lattice, in the DFT code (1 atoms): 4 s on 16 vCPUs (AMD EPYC).", "RPBE single point, with a search for lower electronic states, in the DFT code, 4 runs (128 to 164 atoms): 19 to 32 s each on one H200.", "RPBE single point, with a search for lower electronic states, in the DFT code, 3 runs (128 to 164 atoms): 100 to 1,132 s each on 16 vCPUs (AMD EPYC, Intel Xeon).", "r²SCAN relaxation, 8 runs (164 to 165 atoms): 398 to 2,552 s each on 16 vCPUs (AMD EPYC, Intel Xeon, Intel Xeon 6975P-C).", "r²SCAN relaxation, 12 runs (164 to 165 atoms): 14 to 37 s each on one H200.", "r²SCAN single point, with a search for lower electronic states, in the DFT code, in which at least one calculation stopped for want of memory, 2 runs: 114 to 196 s each on 16 vCPUs (AMD EPYC 9R45, Intel Xeon 6975P-C).", "r²SCAN single point, with a search for lower electronic states, in the DFT code, 2 runs (164 atoms): 1,640 to 3,318 s each on 32 vCPUs (AMD EPYC, AMD EPYC 9755)."]}